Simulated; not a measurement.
{"reaction": "Si(CH3)3(N(CH3)2) + cyclo[NHSiH2NHSiH2] → Si(CH3)3(NHSiH2NHSiH2N(CH3)2)", "site": "cyclo[NHSiH2NHSiH2] stands for a silazane ring of two Si. The surface is silicon nitride.", "what": "Exchange, which opens the ring. It breaks Si–N and Si–N, and makes Si–N and Si–N.", "about": "In area-selective deposition, unwanted growth often starts at a few sites or flaws of the surface that should stay bare. This is one first reaction at such a site, of a precursor, a fragment of one, an inhibitor, a co-reactant or a by-product. The second reactant is a small molecule that stands for one site of a surface, and its other groups only cap the bonds that would go on into the solid. It's free in the gas, so it lacks the solid's stiffness, crowding and neighbouring sites, and a cap that bends round and binds can set a value or a trend. Each molecule is taken as a monomer, though some dimerise, as many of Al's do. The entropies and rates are those of two free molecules, so they don't give a chance of sticking to a surface. The reaction was listed by rule, so the same pair may react faster in another way, and its molecules may never have been made. A complex may be held by a cap, and needn't be the lowest. Formulas show which atoms were joined at the start, and no multiple bonds.", "method": {"program": "PySCF 2.15.1, in Gaussian basis sets with density fitting. Elements beyond Kr have scalar-relativistic core potentials, and lighter ones no relativity.", "search": "The learned potential OrbMol-v2 searched each molecule's shapes, conformers and spins. It sought the path from random guesses with the bonds half made, and by drawing the free molecules together, and followed each saddle down on both sides. Isomers of one complex are taken to interconvert freely.", "structures": "The lowest few forms of each molecule and the lowest path's saddles were relaxed in ωB97X-D3(BJ), in def2-TZVP with def2-SVP on C and H. So were that path's intermediates, and the reactants' complex and the deepest one where the potential binds them by over 34 kJ/mol, in one whole spin. That functional also gave the harmonic vibrations (by finite differences), the dipoles, the Mayer bond orders and the Hirshfeld charges, whose free atoms are spherical, spin-restricted Hartree–Fock ones.", "energies": "Single points on those structures in def2-TZVPD, with no counterpoise correction. ωB97M-V is the main method, and each molecule has the spin that is lowest in it. Open shells are unrestricted, and so is a singlet saddle, pair's complex or molecule with a partly filled d shell, where ωB97X-D3(BJ) finds that lower. Those states were tested for stability only in that functional, from which the others start. The d⁰ molecules of Cr, Ru and Os were tested too, unless a doubt says otherwise, but are taken as open shells only where all four functionals prefer that by 8 kJ/mol or more, since exact exchange favours it. Other singlet molecules are restricted and untested. r²SCAN has no exact exchange, and usually puts barriers too low. Spin–orbit coupling is left out, but for the levels of free O, OH and halogen atoms, which are from separate first-order PBE0 runs in our DFT code.", "thermal_terms": "Ideal gases at 1 bar, of rigid rotors with unscaled harmonic vibrations, each in one conformer. The entropy of modes under about 100 cm⁻¹ is damped by Grimme's formula. All the methods share these terms.", "rates": "Transition-state theory from the free reactants over each saddle, with Eckart's tunnelling. That is in series with their meeting, as hard spheres 5 Å across, and with the products' parting, by detailed balance with such a meeting (or for a single product, with its falling apart at kT/h). They're forward rates, in the limit of high pressure, with any complex in a steady state. An error of 10 kJ/mol changes one eightfold at 300 °C. The shared entropies' error can be tenfold too, and isn't in the spread."}, "known_errors": ["Against measurements on small molecules, ωB97M-V missed three of our five marks. Its reaction enthalpies are off by 7 kJ/mol on average (8%) in 27 cases with no transition metal, which passed, and by 20 (24%) in 14 with one, which missed. Its 16 rates of abstraction are off threefold on average, which passed. Its 12 other rates are off twentyfold, and their changes between like cases by 106%, which missed. The worst are its only two of transition metals: Ti(NMe2)4 with NH3 is ten million times too slow, for no known reason, and Fe(CO)4 with H2, which changes spin, 20,000 times too fast. Its 20 activation energies are off by 7 kJ/mol (42%), which missed. In that order CCSD(T), which lacks that Ti case, is off by 6%, 16%, elevenfold, eightfold and 21%. Four more cases have no calculated rate. Nearly all the rates are of silanes and germanes, and none is of Mo, W, Ru, Rh or Ir, nor of an exchange between centres, a silylation, an addition to an oxo or a transfer of O.", "In 47 random cases with a rate, most of them small, a separate search from other random starts gave one over ten times higher in 1 (2%), by 300,000 times, and over ten times lower in 2.", "DFT refines only the potential's lowest saddle for a stage, unless that fails. ", "No site's model was checked against a measurement on a surface. So a small difference between two sites may be chance."], "molecules": {"Si(CH3)3(N(CH3)2)": {"spin": "singlet", "reacting_bonds": ["Si–N 1.74 Å, order 1.07"], "charges_e": ["Si +0.41"], "dipole_D": 0.31, "symmetry_number": 1}, "cyclo[NHSiH2NHSiH2]": {"spin": "singlet", "reacting_bonds": ["Si–N 1.73 Å, order 1.05"], "charges_e": ["Si +0.42"], "dipole_D": 0.0, "symmetry_number": 4}, "Si(CH3)3(NHSiH2NHSiH2N(CH3)2)": {"spin": "singlet", "reacting_bonds": ["Si–N 1.74 Å, order 1.04", "Si–N 1.72 Å, order 1.09"], "charges_e": ["Si +0.43", "Si +0.39"], "dipole_D": 0.5, "symmetry_number": 1}}, "the_parted_bond_in_the_product": "Si–N 4.13 Å, order 0.00", "reaction_enthalpy_at_298_K_kJ_mol": {"ωB97M-V": -115.9, "PW6B95-D3(BJ)": -110.6, "PBE0-D3(BJ)": -117.0, "r²SCAN-D4": -116.7, "range": "6.4 kJ/mol, 6% of their mean size", "signs": "agree"}, "of_which_zero_point_kJ_mol": 7.8, "reaction_entropy_at_298_K_J_mol_K": -167.9, "ωB97M-V_reaction_free_energy_at_1_bar_kJ_mol": {"100 °C": -52.3, "200 °C": -34.3, "300 °C": -16.3, "400 °C": 1.7}, "paths": [{"whole_spin": "singlet", "tries": 128, "path": "The lowest found. A lower one may exist.", "stages": [{"saddle_between": "the reactants' complex and the product, by descents on the potential, whose saddle is like this one", "imaginary_mode_cm-1": "81i", "enthalpy_over_the_free_reactants_at_298_K_kJ_mol": {"ωB97M-V": 41.6, "PW6B95-D3(BJ)": 40.0, "PBE0-D3(BJ)": 36.2, "r²SCAN-D4": 40.9, "range": "5.4 kJ/mol, 14% of their mean size", "signs": "agree"}, "of_which_zero_point_kJ_mol": 15.0, "entropy_at_298_K_J_mol_K": -226.6, "parting": ["Si–N 2.01 Å, order 0.61", "Si–N 2.02 Å, order 0.59"], "forming": ["Si–N 1.98 Å, order 0.70", "Si–N 1.87 Å, order 0.76"], "charge_on_the_first_reactants_atoms_e": 0.11, "structure_Å": "C 0.00 0.00 0.00; H -0.73 -0.03 0.82; H 0.81 0.69 0.28; H -0.49 0.40 -0.90; N 0.54 -1.35 -0.26; C -0.58 -2.28 -0.51; H -1.13 -1.97 -1.41; H -1.27 -2.30 0.35; H -0.19 -3.30 -0.67; Si 1.80 -1.89 1.21; C 2.02 -3.75 0.95; H 1.97 -4.03 -0.12; H 1.26 -4.33 1.49; H 3.01 -4.06 1.32; C 0.38 -1.75 2.51; H 0.28 -0.72 2.90; H 0.70 -2.36 3.37; H -0.61 -2.10 2.22; C 3.10 -1.17 2.41; H 4.13 -1.43 2.12; H 2.93 -1.50 3.45; H 3.03 -0.07 2.41; N 3.00 -1.40 -0.28; H 3.68 -2.15 -0.35; Si 3.65 0.14 -0.76; H 5.09 0.07 -1.11; H 3.49 1.23 0.25; N 2.53 0.21 -2.04; H 2.25 0.93 -2.68; Si 1.63 -1.27 -1.77; H 1.99 -2.63 -2.26; H 0.48 -0.97 -2.71"}]}], "rates": {"°C": [100, 200, 300, 400], "log10_rate_constant_cm3_per_molecule_and_s": {"ωB97M-V": [-24.0, -22.6, -21.6, -20.9], "PW6B95-D3(BJ)": [-23.8, -22.4, -21.5, -20.8], "PBE0-D3(BJ)": [-23.3, -22.0, -21.1, -20.5], "r²SCAN-D4": [-23.9, -22.5, -21.5, -20.8], "range": [0.7, 0.6, 0.5, 0.4]}, "ωB97M-V_log10_chance_per_collision": [-14.5, -13.1, -12.2, -11.5], "ωB97M-V_limited_at_300_°C_by": "a saddle", "ωB97M-V_tunnelling_factor_at_the_highest_saddle": [1.0, 1.0, 1.0, 1.0]}, "doubts": ["Some of these results are doubtful; see the notes after them."], "notes_on_the_results": {"doubts": ["cyclo[NHSiH2NHSiH2] has an imaginary mode, of 164i cm⁻¹, which is counted as real. A lower structure may lie near."]}, "run_times": ["search over shapes, conformers and spins, with the learned potential OrbMol-v2, 2 runs (10 to 22 atoms): 28 to 74 s each on 4 vCPUs (AMD EPYC).", "ωB97X-D3(BJ) relaxations and vibrations, and single points in four functionals, in PySCF, 2 runs (10 to 22 atoms): 187 to 660 s each on 8 vCPUs (AMD EPYC).", "search over shapes, conformers and spins, with the learned potential OrbMol-v2 (32 atoms): 276 s on 16 vCPUs (AMD EPYC).", "ωB97X-D3(BJ) relaxations and vibrations, and single points in four functionals, in PySCF (32 atoms): 3,362 s on 16 vCPUs (AMD EPYC).", "search for a reaction's path, with the learned potential OrbMol-v2, 2 runs (32 atoms): 1,601 to 1,848 s each on 16 vCPUs (AMD EPYC).", "ωB97X-D3(BJ) saddle search and vibrations, and single points in four functionals, in PySCF (32 atoms): 3,921 s on 16 vCPUs (AMD EPYC)."]}